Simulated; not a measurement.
{"reaction": "IrF6 + SiF2 → Ir(SiF3)F5", "what": "Insertion in the gas: SiF2 inserts into the Ir–F bond.", "about": "One reaction of two uncharged molecules in the gas. The first is a precursor for atomic layer or chemical vapour deposition, a fragment of one or the product of its earlier exchanges, and the other a co-reactant, etchant, by-product or radical that it may meet. Such reactions run where doses overlap, and are only analogues of those on a surface. The reaction was listed by rule, so the same pair may react faster in another way, and its molecules may never have been made. Each is taken as a monomer, though some, such as BH3 and many of Al's, dimerise. Formulas show which atoms are joined, and no multiple bonds.", "method": {"program": "PySCF 2.15.1, in Gaussian basis sets with density fitting. Elements beyond Kr have scalar-relativistic core potentials, and lighter ones no relativity.", "search": "The learned potential OrbMol-v2 searched each molecule's shapes, conformers and spins. It sought the path from random guesses with the bonds half made, and by drawing the free molecules together, and followed each saddle down on both sides. Isomers of one complex are taken to interconvert freely.", "structures": "The lowest few forms of each molecule and the lowest path's saddles were relaxed in ωB97X-D3(BJ), in def2-TZVP with def2-SVP on C and H. So were that path's intermediates, and the reactants' complex and the deepest one where the potential binds them by over 34 kJ/mol, in one whole spin. That functional also gave the harmonic vibrations (by finite differences), the dipoles, the Mayer bond orders and the Hirshfeld charges, whose free atoms are spherical, spin-restricted Hartree–Fock ones."}, "no_result": "No minimum was found in which Ir(SiF3)F5 stays as it's written. In ωB97X-D3(BJ) the lowest of its 2 starts relaxed to a form in which a new F–Si bond has formed and a ligand has left the Ir. So no path was sought.", "run_times": ["search over shapes, conformers and spins, with the learned potential OrbMol-v2, 3 runs (3 to 10 atoms): 10 to 53 s each on 4 vCPUs (AMD EPYC, Intel Xeon).", "ωB97X-D3(BJ) relaxations and vibrations, and single points in four functionals, in PySCF, 2 runs (7 to 10 atoms): 1,440 to 3,245 s each on 16 vCPUs (AMD EPYC).", "ωB97X-D3(BJ) relaxations and vibrations, and single points in four functionals, in PySCF (3 atoms): 40 s on 4 vCPUs (AMD EPYC)."]}